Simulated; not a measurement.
{"formula": "Y4AlGe3", "space_group": "Pmm2", "property": "orbital make-up of the electronic states", "method": {"name": "r²SCAN, with Löwdin's projections of the states", "program": "our DFT code", "known_error": "In our tests on 61 crystals, our DFT code and VASP agreed within 0.05 eV on a centre and 1 point on a share nine times in ten, but another choice of orbitals often changes a share by 10 to 60% of itself, and typically moves a centre by 0.1 eV, or by 0.3 for an early metal's d and 0.7 for a metal's p."}, "notes": ["Our DFT code projects the states on free atoms' orbitals, made orthogonal by Löwdin's method, and our own script averages over energy, so counts and shares are approximate.", "A shell's centre is the mean energy of the middle 80% of its filled states, over all its element's atoms, and its marks are the means around their 10% and 90% points. Its count includes its share of the bonds, so a formally empty shell has one too.", "Energies are from the Fermi level, and states are counted down to −17 eV. A shell may have gaps between its marks, so its centre is a mean and needn't be a level. Weight in a distant band can pull a mark far out, and the centre too.", "Densities of states are of both spins, and are converged to about 5%, except beside narrow peaks and in dips. Those at the Fermi level are averaged over about 0.1 eV, so beside a steep edge they take in its tail.", "The rest of the states lies in shells that aren't named, such as most elements' outer s, or in no orbital, as between the atoms. Most metals' empty p shells aren't projected on, so their neighbours' counts and shares take in part of that weight.", "The d shell of Y is wide enough to take in part of the neighbours' states, so its weight in the filled states and at the Fermi level can be too high."], "structure": {"cell": {"a": 3.975, "b": 4.33, "c": 10.819}, "sites": [["Y", "1a", 0, 0, 0], ["Y", "1b", 0, 0.5, 0.4962], ["Y", "1c", 0.5, 0, 0.2755], ["Y", "1d", 0.5, 0.5, 0.7794], ["Al", "1a", 0, 0, 0.7111], ["Ge", "1b", 0, 0.5, 0.2228], ["Ge", "1c", 0.5, 0, 0.5564], ["Ge", "1d", 0.5, 0.5, 0.0564]], "relaxed_in": "r²SCAN", "starting_structure": "a guess, made by putting other elements into a structure that a learned potential had relaxed, and scaling its cell"}, "values": {"filled_shells": {"Y 4d": {"electrons_per_atom": 2.1, "centre_eV": -1.88, "lower_mark_eV": -6.4, "upper_mark_eV": -0.3}, "Al 3p": {"electrons_per_atom": 2.3, "centre_eV": -2.15, "lower_mark_eV": -6.9, "upper_mark_eV": -0.6}, "Ge 4s": {"electrons_per_atom": 1.3, "centre_eV": -8.79, "lower_mark_eV": -10.6, "upper_mark_eV": -5.5}, "Ge 4p": {"electrons_per_atom": 3.0, "centre_eV": -2.72, "lower_mark_eV": -5.4, "upper_mark_eV": -1.2}}, "states_at_the_fermi_level_per_eV_per_atom": 0.55, "mean_states_per_eV_per_atom_in_ranges_from_the_fermi_level": {"−1.5 to 0 eV": 0.52, "−0.3 to 0 eV": 0.55, "0 to 0.3 eV": 0.54, "0 to 1.5 eV": 0.47}, "shares_at_the_fermi_level_percent": {"Y 4d": 76, "Ge 4p": 12, "Al 3p": 7, "the rest": 5}, "states_at_the_fermi_level_per_eV_per_atom_of_its_element": {"Y 4d": 0.83, "Al 3p": 0.3, "Ge 4s": 0.007, "Ge 4p": 0.17}}, "ground_state": {"method": "r²SCAN", "program": "our DFT code", "energy_above_hull_meV_per_atom": 33, "magnetic_order": "none"}, "notes_on_the_results": {"notes": ["Within 1.5 eV of the Fermi level the density of states, per eV and atom and averaged over about 0.1 eV, is highest (0.75) at the lower end of that range. Within 1.5 eV of the Fermi level it is lowest (0.39) at −0.90 eV."]}, "run_times": {"this_property": ["Our DFT code, r²SCAN single point with density of states (8 atoms, 288 k-points, 1,530-point k-mesh for the density of states): 51 s on 16 vCPUs (Intel Xeon)."]}}